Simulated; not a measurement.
{"formula": "MgNi2Zn3", "space_group": "P6/mmm", "property": "plasma frequency and Fermi velocity", "method": {"name": "r²SCAN", "program": "The DFT code and BoltzTraP2 26.3.1", "known_error": "In our tests on 28 metals, its plasma frequencies missed the measured ones by 13% in the median and were mostly too high, most of all in the magnets Fe and FeSn, at 1.7 and 2.6 times the measured."}, "notes": ["BoltzTraP2 interpolated the bands from 3003 irreducible k-points. The sums over the Fermi surface are at 300 K, without spin–orbit coupling. The plasma frequency is Drude's, unscreened. All electrons are taken to have one mean free path λ, which isn't calculated. Correlations that make electrons heavier are left out."], "structure": {"cell": {"a": 8.613, "c": 3.995}, "sites": [["Mg", "1a", 0, 0, 0], ["Mg", "2d", "1/3", "2/3", 0.5], ["Ni", "6l", 0.1809, 0.3618, 0], ["Zn", "3f", 0.5, 0, 0], ["Zn", "6k", 0.2962, 0, 0.5]], "relaxed_in": "r²SCAN", "starting_structure": "a guess, made by putting other elements into another crystal's structure, and relaxing or resizing it with learned potentials"}, "values": {"plasma_frequency_eV": 4.74, "rms_fermi_velocity_1e5_m_per_s": 4.73, "resistivity_times_mean_free_path_1e-16_ohm_m2": 11.8, "lowest_plasma_frequency_eV": 3.89, "highest_plasma_frequency_eV": 6.09, "resistivity_times_mean_free_path_along_best_axis_1e-16_ohm_m2": 8.61, "resistivity_times_mean_free_path_along_worst_axis_1e-16_ohm_m2": 14.6}, "ground_state": {"method": "r²SCAN", "program": "dft", "energy_above_hull_meV_per_atom": 44, "magnetic_order": "none"}, "notes_on_the_results": {"notes": ["The plasma frequency is 3.89 eV in the ab plane and 6.09 along c, with a root mean square of 4.74. On their own k-mesh, these sums have 0.55 states per eV and atom at the Fermi level.", "The resistivity times λ is 14.6 × 10⁻¹⁶ Ω m² in the ab plane and 8.61 along c, with a harmonic mean of 11.8."]}, "run_times": {"this_property": ["r²SCAN single point with band energies, 14 runs (18 atoms, 250 k-points): from 8 s (bands at 49 k-points) to 1.7 min (bands at 1,001 k-points) on 16 vCPUs, summing to 12 min.", "BoltzTraP2, band interpolation and Boltzmann transport, 6 runs (18 atoms, 8 bands): from 5 s (49 irreducible k-points) to 91 s (3,003 irreducible k-points) on 4 vCPUs (AMD EPYC), summing to 2.2 min.", "Together these used 3.4 vCPU-hours."]}}